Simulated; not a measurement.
{"reaction": "GeCl4 + H → GeCl3 + HCl", "what": "Abstraction in the gas: H takes Cl from Ge.", "about": "One reaction of two uncharged molecules in the gas. The first is a precursor for atomic layer or chemical vapour deposition, a fragment of one or the product of its earlier exchanges, and the other a co-reactant, etchant, by-product or radical that it may meet. Such reactions run where doses overlap, and are only analogues of those on a surface. The reaction was listed by rule, so the same pair may react faster in another way, and its molecules may never have been made. Each is taken as a monomer, though some, such as BH3 and many of Al's, dimerise. Formulas show which atoms are joined, and no multiple bonds.", "method": {"program": "PySCF 2.15.1, in Gaussian basis sets with density fitting. Elements beyond Kr have scalar-relativistic core potentials, and lighter ones no relativity.", "search": "The learned potential OrbMol-v2 searched each molecule's shapes, conformers and spins. It sought the path from random guesses with the bonds half made, and by drawing the free molecules together, and followed each saddle down on both sides. Isomers of one complex are taken to interconvert freely.", "structures": "The lowest few forms of each molecule and the lowest path's saddles were relaxed in ωB97X-D3(BJ), in def2-TZVP with def2-SVP on C and H. So were that path's intermediates, and the reactants' complex and the deepest one where the potential binds them by over 34 kJ/mol, in one whole spin. That functional also gave the harmonic vibrations (by finite differences), the dipoles, the Mayer bond orders and the Hirshfeld charges, whose free atoms are spherical, spin-restricted Hartree–Fock ones.", "energies": "Single points on those structures in def2-TZVPD, with no counterpoise correction. ωB97M-V is the main method, and each molecule has the spin that is lowest in it. Open shells are unrestricted, and so is a singlet saddle, pair's complex or molecule with a partly filled d shell, where ωB97X-D3(BJ) finds that lower. Those states were tested for stability only in that functional, from which the others start. The d⁰ molecules of Cr, Ru and Os were tested too, unless a doubt says otherwise, but are taken as open shells only where all four functionals prefer that by 8 kJ/mol or more, since exact exchange favours it. Other singlet molecules are restricted and untested. r²SCAN has no exact exchange, and usually puts barriers too low. Spin–orbit coupling is left out, but for the levels of free O, OH and halogen atoms, which are from separate first-order PBE0 runs in our DFT code.", "CCSD(T)": "On restricted Hartree–Fock orbitals with a frozen core, in def2-TZVPP, plus MP2's change on going to def2-QZVPP. It isn't extrapolated to a complete basis. Transition metals' outer s and p shells, and the d shells of Ga to Br and In to I, are correlated in these valence bases with no counterpoise correction, which overbinds their saddles and complexes (by up to 26 kJ/mol, or 39%, in a few tests in MP2).", "thermal_terms": "Ideal gases at 1 bar, of rigid rotors with unscaled harmonic vibrations, each in one conformer. The entropy of modes under about 100 cm⁻¹ is damped by Grimme's formula. All the methods share these terms.", "rates": "Transition-state theory from the free reactants over each saddle, with Eckart's tunnelling. That is in series with their meeting, as hard spheres 5 Å across, and with the products' parting, by detailed balance with such a meeting (or for a single product, with its falling apart at kT/h). They're forward rates, in the limit of high pressure, with any complex in a steady state. An error of 10 kJ/mol changes one eightfold at 300 °C. The shared entropies' error can be tenfold too, and isn't in the spread."}, "known_errors": ["Against measurements on small molecules, ωB97M-V missed three of our five marks. Its reaction enthalpies are off by 7 kJ/mol on average (8%) in 27 cases with no transition metal, which passed, and by 20 (24%) in 14 with one, which missed. Its 16 rates of abstraction are off threefold on average, which passed. Its 12 other rates are off twentyfold, and their changes between like cases by 106%, which missed. The worst are its only two of transition metals: Ti(NMe2)4 with NH3 is ten million times too slow, for no known reason, and Fe(CO)4 with H2, which changes spin, 20,000 times too fast. Its 20 activation energies are off by 7 kJ/mol (42%), which missed. In that order CCSD(T), which lacks that Ti case, is off by 6%, 16%, elevenfold, eightfold and 21%. Four more cases have no calculated rate. Nearly all the rates are of silanes and germanes, and none is of Mo, W, Ru, Rh or Ir, nor of an exchange between centres, a silylation, an addition to an oxo or a transfer of O.", "In 47 random cases with a rate, most of them small, a separate search from other random starts gave one over ten times higher in 1 (2%), by 300,000 times, and over ten times lower in 2.", "DFT refines only the potential's lowest saddle for a stage, unless that fails. "], "molecules": {"GeCl4": {"spin": "singlet", "reacting_bonds": ["Ge–Cl 2.11 Å, order 1.12"], "charges_e": ["Ge +0.42"], "dipole_D": 0.0, "symmetry_number": 12}, "H": {"spin": "doublet", "dipole_D": 0.0, "symmetry_number": 1}, "GeCl3": {"spin": "doublet", "dipole_D": 1.22, "symmetry_number": 3}, "HCl": {"spin": "singlet", "reacting_bonds": ["H–Cl 1.28 Å, order 0.99"], "dipole_D": 1.26, "symmetry_number": 1}}, "reaction_enthalpy_at_298_K_kJ_mol": {"ωB97M-V": -50.4, "PW6B95-D3(BJ)": -55.9, "PBE0-D3(BJ)": -47.4, "r²SCAN-D4": -54.7, "CCSD(T)": -42.4, "range": "13.5 kJ/mol, 27% of their mean size", "signs": "agree"}, "of_which_zero_point_kJ_mol": 12.6, "reaction_entropy_at_298_K_J_mol_K": 59.7, "ωB97M-V_reaction_free_energy_at_1_bar_kJ_mol": {"100 °C": -72.7, "200 °C": -78.4, "300 °C": -83.7, "400 °C": -88.9}, "paths": [{"whole_spin": "doublet", "tries": 240, "path": "The lowest found. A lower one may exist.", "stages": [{"saddle_between": "the reactants' complex and the products' complex, by descents in DFT", "imaginary_mode_cm-1": "1060i", "enthalpy_over_the_free_reactants_at_298_K_kJ_mol": {"ωB97M-V": 43.8, "PW6B95-D3(BJ)": 27.9, "PBE0-D3(BJ)": 24.3, "r²SCAN-D4": 9.0, "CCSD(T)": 47.2, "range": "38.2 kJ/mol, 125% of their mean size", "signs": "agree"}, "of_which_zero_point_kJ_mol": 2.1, "entropy_at_298_K_J_mol_K": -76.7, "parting": ["Ge–Cl 2.25 Å, order 0.83"], "forming": ["H–Cl 1.63 Å, order 0.34"], "charge_on_the_first_reactants_atoms_e": -0.04, "spin_on_them": 0.48, "structure_Å": "Cl 0.00 0.00 0.00; Ge 1.51 1.46 -0.81; Cl 3.08 0.42 -1.77; Cl 2.30 2.62 0.77; Cl 0.57 2.74 -2.21; H -1.12 -1.04 0.59"}]}], "rates": {"°C": [100, 200, 300, 400], "log10_rate_constant_cm3_per_molecule_and_s": {"ωB97M-V": [-16.2, -14.9, -14.0, -13.4], "PW6B95-D3(BJ)": [-14.0, -13.2, -12.6, -12.1], "PBE0-D3(BJ)": [-13.5, -12.8, -12.3, -11.9], "r²SCAN-D4": [-11.4, -11.1, -10.9, -10.7], "CCSD(T)": [-16.7, -15.3, -14.3, -13.6], "range": [5.3, 4.2, 3.4, 2.9]}, "ωB97M-V_log10_chance_per_collision": [-7.6, -6.3, -5.5, -4.9], "ωB97M-V_limited_at_300_°C_by": "a saddle", "ωB97M-V_tunnelling_factor_at_the_highest_saddle": [2.2, 1.6, 1.4, 1.3]}, "run_times": ["search over shapes, conformers and spins, with the learned potential OrbMol-v2, 3 runs (2 to 5 atoms): 10 to 14 s each on 4 vCPUs (AMD EPYC).", "ωB97X-D3(BJ) relaxations and vibrations, and single points in four functionals, in PySCF, 2 runs (4 to 5 atoms): 176 to 189 s each on 8 vCPUs (AMD EPYC).", "ωB97X-D3(BJ) relaxations and vibrations, and single points in four functionals, in PySCF, 2 runs (1 to 2 atoms): 3 to 8 s each on 4 vCPUs (AMD EPYC).", "search for a reaction's path, with the learned potential OrbMol-v2, 2 runs (6 atoms): 102 to 191 s each on 16 vCPUs (AMD EPYC).", "ωB97X-D3(BJ) saddle search and vibrations, and single points in four functionals, in PySCF (6 atoms): 870 s on 8 vCPUs (AMD EPYC).", "CCSD(T) in a triple-zeta basis, and MP2 in that and a quadruple-zeta one, in PySCF (6 atoms): 1,411 s on 16 vCPUs (AMD EPYC).", "CCSD(T) in a triple-zeta basis, and MP2 in that and a quadruple-zeta one, in PySCF, 2 runs (4 to 5 atoms): 247 to 482 s each on 8 vCPUs (AMD EPYC).", "CCSD(T) in a triple-zeta basis, and MP2 in that and a quadruple-zeta one, in PySCF, 2 runs (1 to 2 atoms): 2 to 4 s each on 4 vCPUs (AMD EPYC)."]}